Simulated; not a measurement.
{"reaction": "RuCl2(CO)2 + N2H4 → Ru(NH2)2Cl2(CO)2", "what": "Oxidative addition in the gas: the metal inserts into the N–NH2 bond of N2H4.", "about": "One reaction of two uncharged molecules in the gas. The first is a precursor for atomic layer or chemical vapour deposition, a fragment of one or the product of its earlier exchanges, and the other a co-reactant, etchant, by-product or radical that it may meet. Such reactions run where doses overlap, and are only analogues of those on a surface. The reaction was listed by rule, so the same pair may react faster in another way, and its molecules may never have been made. Each is taken as a monomer, though some, such as BH3 and many of Al's, dimerise. Formulas show which atoms are joined, and no multiple bonds.", "method": {"program": "PySCF 2.15.1, in Gaussian basis sets with density fitting. Elements beyond Kr have scalar-relativistic core potentials, and lighter ones no relativity.", "search": "The learned potential OrbMol-v2 searched each molecule's shapes, conformers and spins. It sought the path from random guesses with the bonds half made, and by drawing the free molecules together, and followed each saddle down on both sides. Isomers of one complex are taken to interconvert freely.", "structures": "The lowest few forms of each molecule and the lowest path's saddles were relaxed in ωB97X-D3(BJ), in def2-TZVP with def2-SVP on C and H. So were that path's intermediates, and the reactants' complex and the deepest one where the potential binds them by over 34 kJ/mol, in one whole spin. That functional also gave the harmonic vibrations (by finite differences), the dipoles, the Mayer bond orders and the Hirshfeld charges, whose free atoms are spherical, spin-restricted Hartree–Fock ones. A structure that is marked as repeated is ωB97X-V's instead, as are its vibrations.", "energies": "Single points on those structures in def2-TZVPD, with no counterpoise correction. ωB97M-V is the main method, and each molecule has the spin that is lowest in it. Open shells are unrestricted, and so is a singlet saddle, pair's complex or molecule with a partly filled d shell, where ωB97X-D3(BJ) finds that lower. Those states were tested for stability only in that functional, from which the others start. The d⁰ molecules of Cr, Ru and Os were tested too, unless a doubt says otherwise, but are taken as open shells only where all four functionals prefer that by 8 kJ/mol or more, since exact exchange favours it. Other singlet molecules are restricted and untested. r²SCAN has no exact exchange, and usually puts barriers too low. Spin–orbit coupling is left out, but for the levels of free O, OH and halogen atoms, which are from separate first-order PBE0 runs in our DFT code.", "CCSD(T)": "On restricted Hartree–Fock orbitals with a frozen core, in def2-TZVPP, plus MP2's change on going to def2-QZVPP. It isn't extrapolated to a complete basis. Transition metals' outer s and p shells, and the d shells of Ga to Br and In to I, are correlated in these valence bases with no counterpoise correction, which overbinds their saddles and complexes (by up to 26 kJ/mol, or 39%, in a few tests in MP2).", "thermal_terms": "Ideal gases at 1 bar, of rigid rotors with unscaled harmonic vibrations, each in one conformer. The entropy of modes under about 100 cm⁻¹ is damped by Grimme's formula. All the methods share these terms.", "rates": "Transition-state theory from the free reactants over each saddle, with Eckart's tunnelling. That is in series with their meeting, as hard spheres 5 Å across, and with the products' parting, by detailed balance with such a meeting (or for a single product, with its falling apart at kT/h). They're forward rates, in the limit of high pressure, with any complex in a steady state. An error of 10 kJ/mol changes one eightfold at 300 °C. The shared entropies' error can be tenfold too, and isn't in the spread."}, "known_errors": ["Against measurements on small molecules, ωB97M-V missed three of our five marks. Its reaction enthalpies are off by 7 kJ/mol on average (8%) in 27 cases with no transition metal, which passed, and by 20 (24%) in 14 with one, which missed. Its 16 rates of abstraction are off threefold on average, which passed. Its 12 other rates are off twentyfold, and their changes between like cases by 106%, which missed. The worst are its only two of transition metals: Ti(NMe2)4 with NH3 is ten million times too slow, for no known reason, and Fe(CO)4 with H2, which changes spin, 20,000 times too fast. Its 20 activation energies are off by 7 kJ/mol (42%), which missed. In that order CCSD(T), which lacks that Ti case, is off by 6%, 16%, elevenfold, eightfold and 21%. Four more cases have no calculated rate. Nearly all the rates are of silanes and germanes, and none is of Mo, W, Ru, Rh or Ir, nor of an exchange between centres, a silylation, an addition to an oxo or a transfer of O.", "In 47 random cases with a rate, most of them small, a separate search from other random starts gave one over ten times higher in 1 (2%), by 300,000 times, and over ten times lower in 2.", "DFT refines only the potential's lowest saddle for a stage, unless that fails. "], "molecules": {"RuCl2(CO)2": {"spin": "singlet", "charges_e": ["Ru +0.47"], "dipole_D": 1.13, "symmetry_number": 2}, "N2H4": {"spin": "singlet", "reacting_bonds": ["N–N 1.42 Å, order 1.08"], "charges_e": ["N -0.23"], "dipole_D": 2.04, "symmetry_number": 2}, "Ru(NH2)2Cl2(CO)2": {"spin": "singlet", "other_spins_over_it_kJ_mol": {"triplet": {"ωB97M-V": 42.4, "PW6B95-D3(BJ)": 45.2, "PBE0-D3(BJ)": 40.6, "r²SCAN-D4": 46.3}}, "reacting_bonds": ["Ru–N 1.87 Å, order 1.18", "Ru–N 1.85 Å, order 1.23"], "charges_e": ["Ru +0.51"], "dipole_D": 5.72, "symmetry_number": 1}}, "the_parted_bond_in_the_product": "N–N 3.07 Å, order 0.17", "reaction_enthalpy_at_298_K_kJ_mol": {"ωB97M-V": -73.1, "PW6B95-D3(BJ)": -74.3, "PBE0-D3(BJ)": -70.5, "r²SCAN-D4": -109.1, "CCSD(T)": -110.8, "range": "40.3 kJ/mol, 46% of their mean size", "signs": "agree"}, "of_which_zero_point_kJ_mol": 1.3, "reaction_entropy_at_298_K_J_mol_K": -172.0, "ωB97M-V_reaction_free_energy_at_1_bar_kJ_mol": {"100 °C": -9.2, "200 °C": 7.2, "300 °C": 23.2, "400 °C": 38.7}, "paths": [{"whole_spin": "singlet", "tries": 256, "path": "The lowest found. A lower one may exist.", "stages": [{"repeated": "So it was repeated in ωB97X-V, which gave any structure and vibrations here.", "no_barrier": "On the potential the free reactants can fall together into an intermediate with both the old and the new bonds with no barrier. ωB97X-V single points at 24 places on that approach, from +2 to -215 kJ/mol over those molecules in their lowest spins (with the zero of the first run), show none over 4 kJ/mol, though one between two of them wouldn't show, and that functional and basis tend to bind more than ωB97M-V does."}, {"saddle_between": "an intermediate with both the old and the new bonds and the product, by descents in DFT", "imaginary_mode_cm-1": "730i", "enthalpy_over_the_free_reactants_at_298_K_kJ_mol": {"ωB97M-V": 37.1, "PW6B95-D3(BJ)": 31.6, "PBE0-D3(BJ)": 36.3, "r²SCAN-D4": -1.2, "range": "38.3 kJ/mol, 144% of their mean size", "signs": "too near zero to tell"}, "of_which_zero_point_kJ_mol": -4.4, "entropy_at_298_K_J_mol_K": -175.2, "parting": ["N–N 2.05 Å, order 0.48"], "forming": ["Ru–N 1.94 Å, order 0.88", "Ru–N 2.13 Å, order 0.54"], "charge_on_the_first_reactants_atoms_e": -0.16, "spin_on_them": -0.49, "structure_Å": "Ru 0.00 0.00 0.00; C -1.67 -0.86 0.61; O -2.65 -1.32 0.92; C 1.08 -1.53 0.25; O 1.74 -2.44 0.43; Cl -1.29 1.97 -0.36; Cl 0.34 0.52 2.23; N 1.25 0.87 -1.19; H 1.00 1.80 -1.51; H 2.07 0.49 -1.66; N -0.24 -0.20 -2.11; H -0.73 0.56 -2.56; H 0.31 -0.77 -2.75"}], "lowest_complexes_found": [{"what": "an intermediate with both the old and the new bonds", "enthalpy_over_the_free_reactants_at_298_K_kJ_mol": {"ωB97M-V": -207.0, "PW6B95-D3(BJ)": -192.9, "PBE0-D3(BJ)": -191.6, "r²SCAN-D4": -192.1, "range": "15.4 kJ/mol, 8% of their mean size", "signs": "agree"}, "entropy_at_298_K_J_mol_K": -187.9, "parting": ["N–N 1.44 Å, order 1.08"], "forming": ["Ru–N 2.11 Å, order 0.36", "Ru–N 2.11 Å, order 0.36"], "charge_on_the_first_reactants_atoms_e": -0.42}, {"what": "the reactants' complex", "enthalpy_over_the_free_reactants_at_298_K_kJ_mol": {"ωB97M-V": -172.3, "PW6B95-D3(BJ)": -160.8, "PBE0-D3(BJ)": -164.8, "r²SCAN-D4": -160.1, "range": "12.2 kJ/mol, 7% of their mean size", "signs": "agree"}, "entropy_at_298_K_J_mol_K": -167.7, "parting": ["N–N 1.43 Å, order 1.06"], "forming": ["Ru–N 2.14 Å, order 0.43", "Ru–N 3.03 Å, order 0.03"], "charge_on_the_first_reactants_atoms_e": -0.22}]}], "rates": {"°C": [100, 200, 300, 400], "log10_rate_constant_cm3_per_molecule_and_s": {"ωB97M-V": [-20.6, -19.3, -18.4, -17.7], "PW6B95-D3(BJ)": [-19.8, -18.7, -17.9, -17.3], "PBE0-D3(BJ)": [-20.5, -19.2, -18.3, -17.6], "r²SCAN-D4": [-15.3, -15.1, -15.0, -14.8], "range": [5.3, 4.2, 3.4, 2.9]}, "ωB97M-V_log10_chance_per_collision": [-11.2, -10.0, -9.1, -8.4], "ωB97M-V_limited_at_300_°C_by": "a saddle", "ωB97M-V_tunnelling_factor_at_the_highest_saddle": [1.4, 1.2, 1.2, 1.1]}, "doubts": ["A single product has to lose its energy in collisions, so at a reactor's low pressure the rate can be far lower, or the product may fall apart in another way.", "Some of these results are doubtful; see the notes after them."], "notes_on_the_results": {"doubts": ["The singlet saddle mixes spins (⟨S²⟩ is 0.58 in ωB97M-V, for 0), so one determinant describes it poorly, and nothing was projected out.", "At 100 °C and 1 bar a complex's free energy in ωB97M-V is 128 kJ/mol under both the free reactants' and the products'. So once collisions have cooled it the pair can be held there, and the products may come far more slowly than this rate, which counts only free reactants."]}, "run_times": ["search over shapes, conformers and spins, with the learned potential OrbMol-v2, 3 runs (6 to 13 atoms): 16 to 152 s each on 4 vCPUs (AMD EPYC, Intel Xeon).", "ωB97X-D3(BJ) relaxations and vibrations, and single points in four functionals, in PySCF, 2 runs (7 to 13 atoms): 2,445 to 7,061 s each on 16 vCPUs (AMD EPYC).", "ωB97X-D3(BJ) relaxations and vibrations, and single points in four functionals, in PySCF (6 atoms): 35 s on 4 vCPUs (AMD EPYC).", "search for a reaction's path, with the learned potential OrbMol-v2, 3 runs (13 atoms): 200 to 411 s each on 16 vCPUs (AMD EPYC, Intel Xeon).", "ωB97X-D3(BJ) single points along a path, and a saddle search from its top, in PySCF (13 atoms): 3,392 s on 8 vCPUs (AMD EPYC).", "ωB97X-V single points along a path, in PySCF (13 atoms): 1,083 s on 32 vCPUs (AMD EPYC).", "ωB97X-D3(BJ) saddle search and vibrations, and single points in four functionals, in PySCF (13 atoms): 4,071 s on 8 vCPUs (AMD EPYC).", "ωB97X-D3(BJ) relaxation of a complex, its vibrations, and single points in four functionals, in PySCF, 2 runs (13 atoms): 1,228 to 1,401 s each on 8 vCPUs (AMD EPYC).", "CCSD(T) in a triple-zeta basis, and MP2 in that and a quadruple-zeta one, in PySCF (7 atoms): 521 s on 16 vCPUs (AMD EPYC).", "CCSD(T) in a triple-zeta basis, and MP2 in that and a quadruple-zeta one, in PySCF (6 atoms): 22 s on 4 vCPUs (AMD EPYC).", "CCSD(T) in a triple-zeta basis, and MP2 in that and a quadruple-zeta one, in PySCF (13 atoms): 3,469 s on 32 vCPUs (AMD EPYC)."]}